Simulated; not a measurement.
{"subject": "Diffusion of Mo in place of Ni, with one Ni vacancy, along the Σ5 (310)[001] symmetric tilt boundary of NiAl (CsCl type)", "series": ["Vacancies, alone or with a guest, diffusing along the Σ5 (310)[001] symmetric tilt boundary of NiAl (CsCl type), in which the moving element changes", "Diffusion of Mo in place of Ni, with one Ni vacancy, along grain boundaries of NiAl (CsCl type), in which the boundary changes"], "method": "Plane-wave PAW r²SCAN, at a cutoff of 480 eV, with no spin–orbit coupling, zero-point energy, tunnelling or entropy. The periodic cell has 168 sites and one defect, 8.6 Å from its images. Its size is fixed, as are the atoms at its second boundary, 13.1 Å away. The perfect crystal's cell has 128 sites, and meshes that are about as dense. The perfect crystal's lowest form was also relaxed in r²SCAN in a cell of 432 sites. That changes its lowest energy by -0.11 eV in r²SCAN, and the segregation energies count from there. PBEsol and RPBE take r²SCAN's change. The perfect crystal's barriers are still the smaller cell's. A learned potential proposed the defect's forms and the hops between them, some of several atoms at once, within about 4.5 Å of the boundary. An optimiser of ours then relaxed on r²SCAN's forces the forms that might be lowest, and the forms and saddles of the lowest routes, aiming at 0.03 eV/Å, on 5 k-points and with a Gaussian smearing of 0.25 eV. Those runs had no spin. It passed by those of the host's hops that the potential, corrected by the case's DFT results, put about 0.3 eV or more under their route's top. Hops in which atoms pass from site to site in a ring round the cell, or that take an antisite about half its width from the rest of the defect, were left out. Each relaxed hop was traced from end to end, in steps that move no atom by more than about 1 Å, so a short one may have no points but its ends and its top. No frequencies were calculated. Each energy is a single point on 28 k-points, with a search for lower electronic states, extrapolated from a smearing of 0.15 eV. There the program solves a few k-points and interpolates to the rest, and the search's trials take a coarser mesh. The other methods are such single points on r²SCAN's deciding structures, on 28 k-points, scaled to their own volume of NiAl: PBEsol (360 eV, lengths × 0.9993) and RPBE (360 eV, lengths × 1.0186). Lengths, charges and moments are r²SCAN's. A route is a chain of hops that carries Mo on without end, at least partly along the named direction, and its migration barrier is its highest point over that defect's lowest form. A guest and its vacancy or extra atom travel together, within about half the cell's width, so routes on which they part are left out. Of the host's atoms only Ni was sent from site to site, so forms and routes with antisites weren't sought, though any that turned up count. They could raise or lower the barrier. Each migration barrier counts from the lowest state in its own cell, so where the boundary binds the mover it can have a higher one than the crystal and still carry more.", "known_errors": "In random cases without a gap, a second search, twice as hard and on another potential, changed the easiest direction's value by 0.03 eV on average (2% of the mean value), and by over 0.1 eV in 4 of 32, and the other direction's by 0.02 eV on average (1% of the mean value), and by over 0.1 eV in 3 of 32. In tests, mostly of metals' grain boundaries, a new search in a cell of about twice the area changed the easiest direction's value by 0.15 eV on average (8% of the mean value), and by over 0.1 eV in 7 of 12, and the other direction's by 0.13 eV on average (6% of the mean value), and by over 0.1 eV in 3 of 11. One ordered boundary or interface at 0 K isn't a real one, which is more disordered and has many routes. ", "lab_check": "Too few measurements could be compared to pass or fail our migration barriers in conducting compounds. The mean error of r²SCAN was 1.56 eV for 3 loosely measured activation energies of guests in films of TiN (205% of their size, with all of ours too high). Such measurements disagree widely, and a film may have open gaps between its grains.", "clean_boundary": {"method": "r²SCAN", "crystal": "CsCl type", "sigma": 5, "disorientation_deg": 36.87, "energy_J_m2": 1.22, "excess_volume_A": 0.39, "work_of_separation_J_m2": 3.52, "roomiest_hole_radius_A": 2.18, "roomiest_hole_radius_in_the_bulk_A": 1.6, "repeat_in_coincidence_cells": 1, "found_by": "A search of 664 trials on interatomic potentials, ranked by the learned PET-MAD, varied the grains' slide, the boundary's number of atoms and its repeat, at the crystal's composition. r²SCAN relaxed the lowest candidates, and this is the lowest of those that ended soundly, or the simplest that ties with it."}, "doubts": ["At the boundary a lone Ni vacancy's lowest route passes through antisites in r²SCAN. Those weren't sought systematically beside the guest, so the guest's barrier may be too high, and its values don't compare with that vacancy's.", "Some of these results are doubtful; see the notes after them."], "in_the_perfect_crystal": [{"defect": "Mo in place of Ni, with one Ni vacancy", "searched": {"PET-MAD": {"starts": 20, "forms": 4, "paths": 10}, "r²SCAN": {"forms": 3, "paths": 2}}, "forms": [{"form": "A", "Mo": {"neighbours_A": {"Al": [2.55, 2.55, 2.55, 2.55, 2.55, 2.55, 2.56, 2.56], "Ni": [2.89, 2.89, 2.9, 2.9, 2.91, 2.92]}, "next_atom_beyond_those_A": 4.05, "Voronoi_volume_A3": 12.6, "from_the_nearest_Ni_site_A": 0.03, "Bader_charge_e": -2.72}, "emptiest_Ni_site_before_it_was_emptied": {"neighbours_A": {"Al": [2.48, 2.48, 2.48, 2.48, 2.48, 2.48, 2.48, 2.48], "Ni": [2.86, 2.86, 2.86, 2.86, 2.86, 2.86]}, "next_atom_beyond_those_A": 4.05, "Voronoi_volume_A3": 11.7}, "nearest_atom_to_that_site_now_A": 2.4, "Mo_to_that_A": 4.02, "over_the_lowest_form_eV": {"r²SCAN": 0.0}}, {"form": "B", "Mo": {"neighbours_A": {"Al": [2.54, 2.54, 2.54, 2.55, 2.55, 2.55, 2.56, 2.6], "Ni": [2.89, 2.89, 2.89, 2.91, 2.92, 2.92]}, "next_atom_beyond_those_A": 4.06, "Voronoi_volume_A3": 12.6, "from_the_nearest_Ni_site_A": 0.02, "Bader_charge_e": -2.72}, "emptiest_Ni_site_before_it_was_emptied": {"neighbours_A": {"Al": [2.48, 2.48, 2.48, 2.48, 2.48, 2.48, 2.48, 2.48], "Ni": [2.86, 2.86, 2.86, 2.86, 2.86, 2.86]}, "next_atom_beyond_those_A": 4.05, "Voronoi_volume_A3": 11.7}, "nearest_atom_to_that_site_now_A": 2.34, "Mo_to_that_A": 4.94, "over_the_lowest_form_eV": {"r²SCAN": 0.1}}, {"form": "C", "Mo": {"neighbours_A": {"Al": [2.53, 2.53, 2.54, 2.54, 2.54, 2.54, 2.54, 2.54], "Ni": [2.85, 2.89, 2.89, 2.89, 2.9]}, "next_atom_beyond_those_A": 4.05, "Voronoi_volume_A3": 12.7, "from_the_nearest_Ni_site_A": 0.05, "Bader_charge_e": -3.14}, "emptiest_Ni_site_before_it_was_emptied": {"neighbours_A": {"Al": [2.48, 2.48, 2.48, 2.48, 2.48, 2.48, 2.48, 2.48], "Ni": [2.86, 2.86, 2.86, 2.86, 2.86, 2.86]}, "next_atom_beyond_those_A": 4.05, "Voronoi_volume_A3": 11.7}, "nearest_atom_to_that_site_now_A": 2.43, "Mo_to_that_A": 2.91, "over_the_lowest_form_eV": {"r²SCAN": 0.38}}], "main_hops": [{"hop": 1, "between_forms": ["C", "C"], "atoms_that_move_A": [["Mo", 2.96]], "Mo_at_the_top": {"neighbours_A": {"Al": [2.42, 2.42, 2.42, 2.42]}, "next_atom_beyond_those_A": 3.17, "Voronoi_volume_A3": 16.4}, "top_over_its_two_ends_eV": {"r²SCAN": [2.08, 2.08]}, "top_over_the_lowest_form_eV": {"r²SCAN": 2.47}}, {"hop": 2, "between_forms": ["A", "C"], "atoms_that_move_A": [["Ni", 2.97]], "Ni_at_the_top": {"neighbours_A": {"Al": [2.21, 2.23, 2.29, 2.31]}, "next_atom_beyond_those_A": 2.99, "Voronoi_volume_A3": 15.4}, "top_over_its_two_ends_eV": {"r²SCAN": [2.76, 2.37]}, "top_over_the_lowest_form_eV": {"r²SCAN": 2.76}}], "lowest_route_in_any_direction": {"hops_in_a_repeat": 5, "repeat_A": 2.86, "highest_hop": 2, "migration_barrier_eV": {"r²SCAN": 2.76, "PBEsol": 2.61, "RPBE": 2.35}}}], "at_the_boundary": [{"defect": "Mo in place of Ni, with one Ni vacancy", "searched": {"PET-MAD": {"starts": 91, "forms": 100, "paths": 178}, "r²SCAN": {"forms": 27, "paths": 16}}, "forms": [{"form": "A", "Mo": {"height_A": 0.02, "neighbours_A": {"Al": [2.61, 2.62, 2.63, 2.63, 2.68, 2.69, 2.7, 2.7], "Ni": [2.86, 2.86, 2.93, 2.96, 3.09, 3.11]}, "next_atom_beyond_those_A": 4.08, "Voronoi_volume_A3": 14.4, "from_the_nearest_Ni_site_A": 0.2}, "emptiest_Ni_site_before_it_was_emptied": {"height_A": 2.97, "neighbours_A": {"Al": [2.41, 2.41, 2.44, 2.44, 2.5, 2.5, 2.53, 2.53], "Ni": [2.76, 2.86, 2.86, 2.87, 2.96, 3.06]}, "next_atom_beyond_those_A": 3.98, "Voronoi_volume_A3": 11.7}, "nearest_atom_to_that_site_now_A": 2.29, "Mo_to_that_A": 4.2, "over_the_lowest_form_eV": {"r²SCAN": 0.0}}, {"form": "B", "Mo": {"height_A": 0.0, "neighbours_A": {"Al": [2.6, 2.61, 2.62, 2.62, 2.7, 2.72, 2.72, 2.73], "Ni": [2.8, 2.82, 2.94, 2.94, 3.11, 3.12]}, "next_atom_beyond_those_A": 4.0, "Voronoi_volume_A3": 14.4, "from_the_nearest_Ni_site_A": 0.25}, "emptiest_Ni_site_before_it_was_emptied": {"height_A": 1.18, "neighbours_A": {"Ni": [2.36, 2.74, 2.75, 2.86, 2.86], "Al": [2.41, 2.41, 2.44, 2.44, 2.59, 2.59]}, "next_atom_beyond_those_A": 3.1, "Voronoi_volume_A3": 12.6}, "nearest_atom_to_that_site_now_A": 2.21, "Mo_to_that_A": 4.06, "over_the_lowest_form_eV": {"r²SCAN": 0.04}}, {"form": "C", "Mo": {"height_A": 0.03, "neighbours_A": {"Al": [2.61, 2.61, 2.63, 2.63, 2.73, 2.73, 2.73, 2.74], "Ni": [2.79, 2.83, 2.94, 2.94, 3.13, 3.15]}, "next_atom_beyond_those_A": 4.0, "Voronoi_volume_A3": 14.6, "from_the_nearest_Ni_site_A": 0.26}, "emptiest_Ni_site_before_it_was_emptied": {"height_A": 3.73, "neighbours_A": {"Al": [2.47, 2.47, 2.49, 2.49, 2.51, 2.51, 2.52, 2.52], "Ni": [2.74, 2.76, 2.86, 2.86, 2.91, 2.94]}, "next_atom_beyond_those_A": 3.96, "Voronoi_volume_A3": 11.9}, "nearest_atom_to_that_site_now_A": 2.38, "Mo_to_that_A": 4.05, "over_the_lowest_form_eV": {"r²SCAN": 0.06}}, {"form": "D", "Mo": {"height_A": 0.84, "neighbours_A": {"Ni": [2.29, 2.75, 2.85, 2.97], "Al": [2.56, 2.58, 2.66, 2.68, 2.68, 2.73]}, "next_atom_beyond_those_A": 3.05, "Voronoi_volume_A3": 14.6, "from_the_nearest_Ni_site_A": 0.41}, "emptiest_Ni_site_before_it_was_emptied": {"height_A": 1.18, "neighbours_A": {"Ni": [2.36, 2.74, 2.75, 2.86, 2.86], "Al": [2.41, 2.41, 2.44, 2.44, 2.59, 2.59]}, "next_atom_beyond_those_A": 3.1, "Voronoi_volume_A3": 12.6}, "nearest_atom_to_that_site_now_A": 2.24, "Mo_to_that_A": 2.98, "over_the_lowest_form_eV": {"r²SCAN": 1.28}}, {"form": "E", "Mo": {"height_A": 1.07, "neighbours_A": {"Ni": [2.47, 2.76, 2.79, 3.07], "Al": [2.49, 2.63, 2.68, 2.68, 2.73, 2.95]}, "next_atom_beyond_those_A": 3.38, "Voronoi_volume_A3": 16.0, "from_the_nearest_Ni_site_A": 1.99}, "antisites": ["Mo on Al, 2.5 Å from the empty site"], "atoms_between_sites": ["Al", "Al"], "element_of_the_empty_site": "Ni", "emptiest_Ni_site_before_it_was_emptied": {"height_A": 2.97, "neighbours_A": {"Al": [2.41, 2.41, 2.44, 2.44, 2.5, 2.5, 2.53, 2.53], "Ni": [2.76, 2.86, 2.86, 2.87, 2.96, 3.06]}, "next_atom_beyond_those_A": 3.98, "Voronoi_volume_A3": 11.7}, "nearest_atom_to_that_site_now_A": 1.55, "Mo_to_that_A": 2.96, "host_atoms_well_off_their_sites": 2, "over_the_lowest_form_eV": {"r²SCAN": 2.74}}, {"form": "F", "Mo": {"height_A": 2.8, "neighbours_A": {"Al": [2.48, 2.49, 2.51, 2.58, 2.59, 2.62, 2.65], "Ni": [2.86, 2.87, 2.97, 2.98, 3.01, 3.08]}, "next_atom_beyond_those_A": 4.0, "Voronoi_volume_A3": 14.6, "from_the_nearest_Ni_site_A": 0.24}, "emptiest_Ni_site_before_it_was_emptied": {"height_A": 2.01, "neighbours_A": {"Al": [2.45, 2.45, 2.46, 2.46, 2.52, 2.52, 2.6, 2.6], "Ni": [2.75, 2.85, 2.86, 2.86, 2.96]}, "next_atom_beyond_those_A": 3.97, "Voronoi_volume_A3": 12.3}, "nearest_atom_to_that_site_now_A": 2.31, "Mo_to_that_A": 3.91, "host_atoms_well_off_their_sites": 1, "over_the_lowest_form_eV": {"r²SCAN": 3.42}}], "main_hops": [{"hop": 1, "between_forms": ["D", "D"], "atoms_that_move_A": [["Mo", 3.04]], "Mo_at_the_top": {"height_A": 0.83, "neighbours_A": {"Al": [2.43, 2.5, 2.52], "Ni": [2.44, 2.44]}, "next_atom_beyond_those_A": 3.07, "Voronoi_volume_A3": 16.3, "moment_muB": 0.45}, "top_over_its_two_ends_eV": {"r²SCAN": [1.07, 1.07]}, "top_over_the_lowest_form_eV": {"r²SCAN": 2.34}}, {"hop": 2, "between_forms": ["F", "one that isn't listed"], "atoms_that_move_A": [["Al", 2.95], ["Al", 1.87]], "Al_at_the_top": {"height_A": 1.66, "neighbours_A": {"Ni": [2.22, 2.29, 2.58], "Mo": [2.43], "Al": [2.45, 2.68]}, "next_atom_beyond_those_A": 2.83, "Voronoi_volume_A3": 14.5, "moment_muB": 0.01}, "top_over_the_lowest_form_eV": {"r²SCAN": 3.92}}, {"hop": 3, "between_forms": ["E", "F"], "atoms_that_move_A": [["Mo", 2.71], ["Al", 1.09]], "Mo_at_the_top": {"height_A": 2.02, "neighbours_A": {"Al": [2.48, 2.56, 2.62, 2.79, 3.0, 3.04, 3.07, 3.07], "Ni": [2.59, 2.61, 2.71, 3.05]}, "next_atom_beyond_those_A": 3.43, "Voronoi_volume_A3": 15.8, "moment_muB": 0.95}, "top_over_its_two_ends_eV": {"r²SCAN": [1.3, 0.62]}, "top_over_the_lowest_form_eV": {"r²SCAN": 4.04}}], "lowest_route_along_[001]": {"hops_in_a_repeat": 5, "repeat_A": {"[001]": 2.86, "[1-30]": 0.0}, "highest_hop": 1, "migration_barrier_eV": {"r²SCAN": 2.34, "PBEsol": 2.26, "RPBE": 2.12}}, "lowest_route_along_[1-30]": {"hops_in_a_repeat": 26, "repeat_A": {"[001]": 2.86, "[1-30]": 9.06}, "highest_hop": 3, "migration_barrier_eV": {"r²SCAN": 4.04, "PBEsol": 3.86, "RPBE": 3.62}}}], "result": {"in the perfect crystal": {"migration_barrier_eV": {"r²SCAN": 2.76, "PBEsol": 2.61, "RPBE": 2.35}}, "along [001]": {"migration_barrier_eV": {"r²SCAN": 2.34, "PBEsol": 2.26, "RPBE": 2.12}}, "along [1-30]": {"migration_barrier_eV": {"r²SCAN": 4.04, "PBEsol": 3.86, "RPBE": 3.62}}, "segregation_energy_eV_negative_if_bound": {"r²SCAN": -1.14, "PBEsol": -1.06, "RPBE": -0.91}, "easiest_top_over_the_lowest_state_in_the_perfect_crystal_eV": {"r²SCAN": 1.2, "PBEsol": 1.2, "RPBE": 1.21}, "easiest_direction_less_the_perfect_crystal_eV": {"r²SCAN": -0.42, "PBEsol": -0.36, "RPBE": -0.23}, "agreement": "The methods agree on the sign. In r²SCAN, PBEsol and RPBE the migration barrier is lower along the boundary. They span 0.19 eV, or 45% of the largest.", "with_the_segregation_energy_counted": {"about": "That difference plus the segregation energy is the change in the activation energy of the flux that this defect carries, while it's dilute and in equilibrium with the perfect crystal. A strongly bound one soon fills its sites, and then gains less. Another defect may carry more.", "easiest_direction_less_the_perfect_crystal_eV": {"r²SCAN": -1.56, "PBEsol": -1.41, "RPBE": -1.14}, "agreement": "The methods agree on the sign. In r²SCAN, PBEsol and RPBE that flux has a lower activation energy along the boundary. They span 0.42 eV, or 27% of the largest."}, "log10_rates": {"about": "The common logarithm of (kT/h) exp(−E/kT), per second, with that migration barrier as E. The prefactor is assumed, and entropies and correlation are left out, so it may be off by a few powers of ten. It's for a defect that is already there.", "at_100_C": {"easiest direction": {"r²SCAN": -18.7, "PBEsol": -17.6, "RPBE": -15.7, "spread": 3.0}, "perfect crystal": {"r²SCAN": -24.4, "PBEsol": -22.4, "RPBE": -18.8, "spread": 5.6}}, "at_400_C": {"easiest direction": {"r²SCAN": -4.4, "PBEsol": -3.8, "RPBE": -2.7, "spread": 1.7}, "perfect crystal": {"r²SCAN": -7.5, "PBEsol": -6.4, "RPBE": -4.4, "spread": 3.1}}}}, "structures": {"of": "Mo in place of Ni, with one Ni vacancy, at the boundary, relaxed in r²SCAN", "cell_A": [[8.5913, 0.0, 0.0], [0.0, 9.056, 0.0], [0.0, 0.0, 26.1439]], "boundary_at_z_A": 13.07, "symbols": "Al Al Al Al Al Al Al Al Al Al Al Al Al Al Al Ni Ni Ni Ni Ni Ni Ni Ni Ni Al Al Al Al Al Al Al Al Al Al Al Al Al Al Al Al Al Al Al Al Al Al Al Al Al Al Al Al Al Al Al Al Al Al Al Al Al Al Al Al Al Al Al Al Al Al Al Al Al Al Al Al Al Al Al Al Al Al Al Al Al Al Al Al Al Al Al Al Al Ni Ni Ni Ni Ni Ni Ni Ni Ni Ni Ni Ni Ni Ni Ni Ni Ni Ni Ni Ni Ni Ni Ni Ni Ni Ni Ni Ni Ni Ni Ni Ni Ni Ni Ni Ni Ni Ni Ni Ni Ni Ni Ni Ni Ni Ni Ni Ni Ni Ni Ni Ni Ni Ni Ni Ni Ni Ni Ni Ni Ni Ni Ni Ni Ni Ni Ni Ni Ni Ni Ni Ni Ni Mo", "lowest_form_A": [[1.43, 5.4, 0.0], [1.43, 2.71, 1.27], [1.43, 0.0, 1.85], [1.43, 0.0, 24.29], [1.43, 2.71, 24.87], [4.3, 5.4, 0.0], [4.3, 2.71, 1.27], [4.3, 0.0, 1.85], [4.3, 0.0, 24.29], [4.3, 2.71, 24.87], [7.16, 5.4, 0.0], [7.16, 2.71, 1.27], [7.16, 0.0, 1.85], [7.16, 0.0, 24.29], [7.16, 2.71, 24.87], [0.0, 1.01, 0.0], [0.0, 7.2, 1.18], [0.0, 7.2, 24.96], [2.86, 1.01, 0.0], [2.86, 7.2, 1.18], [2.86, 7.2, 24.96], [5.73, 1.01, 0.0], [5.73, 7.2, 1.18], [5.73, 7.2, 24.96], [1.43, 6.34, 2.91], [1.43, 3.62, 3.84], [1.44, 0.89, 4.74], [1.43, 7.27, 5.59], [1.42, 4.53, 6.53], [1.43, 1.8, 7.45], [1.47, 8.13, 8.38], [1.45, 5.44, 9.23], [1.43, 2.72, 10.15], [1.52, 9.05, 11.05], [1.5, 6.4, 11.74], [1.42, 3.6, 13.07], [1.44, 6.35, 14.32], [1.51, 9.05, 15.05], [1.45, 2.7, 15.98], [1.43, 5.42, 16.91], [1.44, 8.16, 17.82], [1.44, 1.79, 18.68], [1.43, 4.53, 19.61], [1.43, 7.26, 20.55], [1.43, 0.89, 21.42], [1.43, 3.62, 22.3], [1.43, 6.34, 23.23], [4.3, 6.34, 2.91], [4.3, 3.63, 3.84], [4.29, 0.89, 4.74], [4.3, 7.27, 5.59], [4.3, 4.52, 6.52], [4.3, 1.8, 7.45], [4.25, 8.13, 8.39], [4.28, 5.44, 9.22], [4.31, 2.74, 10.15], [4.3, 9.05, 11.12], [4.23, 6.41, 11.72], [4.3, 3.65, 13.07], [4.31, 6.35, 14.31], [4.31, 9.04, 14.98], [4.3, 2.72, 15.98], [4.3, 5.4, 16.92], [4.3, 8.16, 17.84], [4.3, 1.79, 18.69], [4.3, 4.52, 19.61], [4.3, 7.26, 20.56], [4.3, 0.89, 21.41], [4.3, 3.62, 22.3], [4.3, 6.34, 23.23], [7.16, 6.34, 2.91], [7.16, 3.63, 3.84], [7.16, 0.88, 4.74], [7.16, 7.26, 5.6], [7.17, 4.54, 6.53], [7.16, 1.8, 7.46], [7.16, 8.17, 8.31], [7.17, 5.42, 9.22], [7.15, 2.72, 10.15], [7.09, 9.06, 11.09], [7.16, 6.36, 11.81], [7.18, 3.61, 13.06], [7.16, 6.37, 14.35], [7.09, 9.05, 15.04], [7.16, 2.7, 15.98], [7.17, 5.42, 16.91], [7.16, 8.16, 17.82], [7.16, 1.79, 18.68], [7.17, 4.52, 19.61], [7.17, 7.26, 20.55], [7.16, 0.89, 21.41], [7.16, 3.62, 22.3], [7.16, 6.34, 23.23], [-0.0, 4.57, 2.0], [-0.0, 1.76, 2.97], [0.0, 8.17, 3.74], [0.0, 5.44, 4.72], [-0.0, 2.7, 5.66], [0.02, -0.0, 6.54], [0.02, 6.37, 7.43], [0.0, 3.61, 8.34], [0.01, 0.9, 9.27], [-0.04, 7.29, 10.12], [0.01, 4.46, 11.06], [0.01, 1.79, 11.87], [0.01, 1.79, 14.25], [0.0, 4.44, 15.06], [0.01, 7.3, 16.02], [0.01, 0.9, 16.86], [0.0, 3.6, 17.79], [0.0, 6.36, 18.72], [0.0, -0.0, 19.62], [0.0, 2.7, 20.48], [0.0, 5.43, 21.42], [0.0, 8.17, 22.41], [0.0, 1.77, 23.18], [0.0, 4.57, 24.14], [2.86, 4.57, 2.01], [2.86, 1.77, 2.97], [2.86, 8.17, 3.74], [2.86, 5.44, 4.73], [2.86, 2.7, 5.65], [2.86, -0.01, 6.57], [2.86, 6.33, 7.36], [2.86, 3.63, 8.34], [2.88, 0.95, 9.27], [2.85, 4.48, 11.1], [2.88, 1.85, 11.87], [2.95, 8.11, 13.04], [2.89, 1.84, 14.25], [2.86, 4.5, 15.04], [2.9, 7.24, 16.06], [2.89, 0.89, 16.85], [2.86, 3.61, 17.8], [2.87, 6.34, 18.75], [2.86, -0.01, 19.63], [2.86, 2.7, 20.48], [2.86, 5.44, 21.42], [2.86, 8.17, 22.4], [2.86, 1.77, 23.18], [2.86, 4.57, 24.14], [5.73, 4.58, 2.0], [5.73, 1.76, 2.97], [5.73, 8.17, 3.74], [5.73, 5.45, 4.72], [5.73, 2.7, 5.65], [5.71, -0.01, 6.54], [5.71, 6.36, 7.4], [5.73, 3.62, 8.33], [5.7, 0.89, 9.28], [5.76, 7.24, 10.06], [5.73, 4.51, 11.08], [5.71, 1.85, 11.88], [5.65, 8.12, 13.04], [5.71, 1.84, 14.25], [5.75, 4.49, 15.04], [5.7, 7.24, 16.09], [5.71, 0.89, 16.85], [5.74, 3.61, 17.8], [5.73, 6.34, 18.75], [5.73, -0.01, 19.62], [5.73, 2.7, 20.48], [5.73, 5.44, 21.41], [5.73, 8.17, 22.4], [5.73, 1.77, 23.18], [5.73, 4.57, 24.14], [0.02, 8.24, 13.05]], "top_of_the_easiest_route_A": [[1.43, 5.4, 0.0], [1.43, 2.71, 1.27], [1.43, 0.0, 1.85], [1.43, 0.0, 24.29], [1.43, 2.71, 24.87], [4.3, 5.4, 0.0], [4.3, 2.71, 1.27], [4.3, 0.0, 1.85], [4.3, 0.0, 24.29], [4.3, 2.71, 24.87], [7.16, 5.4, 0.0], [7.16, 2.71, 1.27], [7.16, 0.0, 1.85], [7.16, 0.0, 24.29], [7.16, 2.71, 24.87], [0.0, 1.01, 0.0], [0.0, 7.2, 1.18], [0.0, 7.2, 24.96], [2.86, 1.01, 0.0], [2.86, 7.2, 1.18], [2.86, 7.2, 24.96], [5.73, 1.01, 0.0], [5.73, 7.2, 1.18], [5.73, 7.2, 24.96], [1.43, 6.32, 2.91], [1.43, 3.6, 3.85], [1.43, 0.86, 4.73], [1.43, 7.22, 5.58], [1.43, 4.48, 6.52], [1.43, 1.74, 7.43], [1.44, 8.07, 8.28], [1.44, 5.36, 9.17], [1.44, 2.74, 9.94], [1.44, 8.7, 10.97], [1.44, 6.28, 11.8], [1.44, 3.99, 13.27], [1.44, 6.44, 14.37], [1.44, 9.16, 14.86], [1.44, 2.74, 15.93], [1.44, 5.51, 16.94], [1.44, 8.22, 17.8], [1.43, 1.83, 18.64], [1.43, 4.57, 19.6], [1.43, 7.3, 20.56], [1.43, 0.92, 21.4], [1.43, 3.64, 22.29], [1.43, 6.35, 23.23], [4.3, 6.33, 2.91], [4.3, 3.6, 3.85], [4.3, 0.86, 4.72], [4.3, 7.23, 5.58], [4.32, 4.48, 6.52], [4.3, 1.72, 7.49], [4.31, 8.13, 8.33], [4.33, 5.34, 9.22], [4.23, 2.62, 10.24], [4.23, 9.03, 11.23], [4.3, 6.28, 11.79], [4.3, 3.69, 13.08], [4.29, 6.41, 14.34], [4.32, 9.11, 14.88], [4.31, 2.78, 16.01], [4.3, 5.51, 16.94], [4.3, 8.22, 17.81], [4.3, 1.83, 18.66], [4.29, 4.57, 19.61], [4.3, 7.3, 20.56], [4.3, 0.92, 21.4], [4.3, 3.64, 22.29], [4.3, 6.35, 23.23], [7.16, 6.33, 2.91], [7.16, 3.6, 3.85], [7.16, 0.86, 4.72], [7.16, 7.23, 5.58], [7.13, 4.48, 6.52], [7.16, 1.72, 7.49], [7.15, 8.13, 8.33], [7.13, 5.34, 9.22], [7.23, 2.62, 10.24], [7.23, 9.02, 11.23], [7.16, 6.28, 11.79], [7.17, 3.69, 13.09], [7.18, 6.41, 14.34], [7.15, 9.11, 14.88], [7.16, 2.78, 16.01], [7.16, 5.51, 16.94], [7.16, 8.21, 17.81], [7.16, 1.83, 18.66], [7.17, 4.57, 19.61], [7.16, 7.3, 20.56], [7.16, 0.92, 21.4], [7.16, 3.64, 22.29], [7.16, 6.35, 23.23], [0.0, 4.56, 2.01], [-0.0, 1.76, 2.96], [0.0, 8.15, 3.73], [-0.0, 5.41, 4.73], [-0.01, 2.66, 5.67], [-0.0, -0.05, 6.51], [-0.03, 6.29, 7.38], [-0.06, 3.56, 8.3], [0.04, 0.82, 9.33], [-0.05, 7.12, 10.03], [0.05, 4.4, 11.08], [0.05, 8.08, 13.05], [-0.09, 1.92, 14.14], [-0.03, 4.57, 15.16], [-0.0, 7.38, 16.03], [0.0, 0.93, 16.79], [0.01, 3.66, 17.78], [0.0, 6.41, 18.76], [0.0, 0.04, 19.61], [0.0, 2.73, 20.45], [0.0, 5.47, 21.42], [0.0, 8.19, 22.41], [0.0, 1.78, 23.18], [0.0, 4.58, 24.14], [2.86, 4.56, 2.01], [2.86, 1.76, 2.96], [2.86, 8.15, 3.73], [2.87, 5.41, 4.73], [2.88, 2.66, 5.67], [2.87, -0.05, 6.51], [2.9, 6.29, 7.38], [2.93, 3.57, 8.3], [2.83, 0.82, 9.33], [2.92, 7.12, 10.03], [2.82, 4.4, 11.08], [2.82, 8.09, 13.05], [2.97, 1.92, 14.14], [2.9, 4.57, 15.16], [2.88, 7.38, 16.03], [2.87, 0.93, 16.79], [2.86, 3.66, 17.78], [2.86, 6.41, 18.76], [2.86, 0.04, 19.61], [2.86, 2.73, 20.45], [2.86, 5.47, 21.42], [2.86, 8.19, 22.41], [2.86, 1.78, 23.18], [2.86, 4.58, 24.14], [5.73, 4.56, 2.01], [5.73, 1.75, 2.96], [5.73, 8.15, 3.73], [5.73, 5.41, 4.72], [5.73, 2.64, 5.68], [5.73, -0.05, 6.51], [5.73, 6.32, 7.38], [5.73, 3.51, 8.39], [5.73, 0.85, 9.41], [5.73, 7.23, 10.11], [5.73, 4.35, 11.1], [5.73, 1.77, 11.94], [5.73, 8.06, 13.0], [5.73, 1.96, 14.28], [5.73, 4.58, 15.11], [5.73, 7.36, 16.02], [5.73, 0.92, 16.8], [5.73, 3.67, 17.81], [5.73, 6.4, 18.76], [5.73, 0.04, 19.61], [5.73, 2.73, 20.46], [5.73, 5.46, 21.42], [5.73, 8.19, 22.41], [5.73, 1.78, 23.17], [5.73, 4.58, 24.13], [1.44, 1.71, 12.25]]}, "notes_on_the_results": {"doubts": ["For Mo in place of Ni, with one Ni vacancy, at the boundary: its route along [1-30] passes a form with an atom on another element's site, and such routes weren't sought systematically."]}, "run_times": ["search for forms and paths on the learned potential PET-MAD, 2 runs (167 atoms): 44 to 2,404 s each on 16 vCPUs (AMD EPYC 9755, Intel Xeon).", "force constants on the learned potential PET-MAD, from which DFT's optimiser starts, 11 runs (167 atoms): 65 to 335 s each on 8 vCPUs (AMD EPYC, AMD EPYC 9755, Intel Xeon).", "r²SCAN relaxations of forms, paths and saddles in the DFT code, 12 runs (167 atoms): 22 to 130 s each on one H100.", "search for forms and paths on the learned potential PET-MAD, 12 runs (127 to 167 atoms): 2 to 443 s each on 8 vCPUs (AMD EPYC, AMD EPYC 9755, Intel Xeon).", "r²SCAN single point, with a search for lower electronic states, in the DFT code, 17 runs (127 to 432 atoms): 34 to 166 s each on one H100.", "PBEsol stresses of the perfect crystal, for its lattice, in the DFT code (2 atoms): 5 s on 16 vCPUs (AMD EPYC).", "PBEsol single point, with a search for lower electronic states, in the DFT code, 6 runs (127 to 167 atoms): 19 to 26 s each on one H100.", "RPBE stresses of the perfect crystal, for its lattice, in the DFT code (2 atoms): 7 s on 16 vCPUs (AMD EPYC).", "RPBE single point, with a search for lower electronic states, in the DFT code, 7 runs (127 to 167 atoms): 18 to 28 s each on one H100.", "r²SCAN single point, with a search for lower electronic states, in the DFT code, 2 runs (128 to 168 atoms): 32 to 44 s each on one H200.", "PBEsol single point, with a search for lower electronic states, in the DFT code, 2 runs (128 to 168 atoms): 24 to 25 s each on one H200.", "RPBE single point, with a search for lower electronic states, in the DFT code (168 atoms): 22 s on one H200.", "r²SCAN relaxations of forms, paths and saddles in the DFT code, 5 runs (127 atoms): 279 to 945 s each on 8 vCPUs (AMD EPYC, AMD EPYC 9755).", "r²SCAN relaxation (127 atoms): 299 s on 8 vCPUs (Intel Xeon).", "r²SCAN relaxation (431 atoms): 15 s on one H100."]}